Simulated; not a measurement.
{"material": "P6₃/mmc Er(10-10) on Pnma GeS(100)", "family": "metals on semiconductors and insulators", "design": {"substrate": "GeS", "film": "Er", "fit": 1}, "method": "One abrupt interface between two stoichiometric slabs in vacuum, at 0 K, with the film strained to the substrate. Indices are on the axes of each space group's standard setting. Each crystal was relaxed beforehand in r²SCAN+rVV10 in VASP. The learned potential PET-MAD ranked its faces and endings, and with D3 chose the arrangement, and but for magnetic metals and some other magnets set the film's thinning and inner displacements and each slab's far face, which DFT holds as they are. r²SCAN+rVV10 in our DFT code (PAW, 480 eV, dipole correction) relaxed up to 6 Å on each side of the interface, and the same atoms of each slab alone, for up to three pairs of endings. The values are those of the pair with the highest work of separation less the cost of its two cuts, which is the potential's less what the bare slabs gain in DFT. Band edges are those of the unstrained bulk crystals in HSE06, plus any spin–orbit shift from r²SCAN in VASP, lined up by the atoms' potentials in each slab's middle, and followed to the interface along any field there.", "check_against_measurements": {"summary": "The barriers were compared with published measurements on 249 pairs, whatever face was measured and with a pair's two barriers related by its measured gap, and were 0.45 eV off for electrons and 0.53 for holes (root mean square), with the largest misses on wide gaps. Their differences between two substrates under one metal beat predicting none, though for electrons only narrowly without the gaps of over 5 eV, but those between two metals on one substrate didn't: they were 0.44 eV off against 0.38, though 70% of those measured at 0.2 eV or more had the right sign. The works were compared with those of 62 pairs, mostly from liquid drops on ceramics or glass and then raised by 28% (the median by which the solid metals' calculated surface energies exceed their liquids' measured surface tensions), and were 0.76 J/m² too high on average, most of all on nitrides, SiC and diamond, and their differences were worse than predicting none (1.04 against 0.54 J/m²). The dipole is unchecked. Where two metals' barriers were calculated to differ by 0.65 eV or more, the measured difference was typically a third of that, so a ranking of metals is the calculation's, and may not hold in real contacts. The 25 electron barriers that were calculated at 0.6 eV or less, with 1.5 eV or more for holes, were 0.5 eV too low on average. About a fifth of the library was added after this comparison: most of its magnets, ordered alloys and semimetals, every crystal of over 24 atoms, and those with Pr, Nd or a noble gas. Eleven electron barriers with those metals, seven of them Cr's, were then 0.77 eV off, or 0.43 without Cr on BN, which was 2.2 eV too low. Three more were stopped unfinished.", "properties": {"electron barrier": {"bar": "missed, with an error in a change of substrate of 0.63 eV, against a bar of 0.40 and 1.31 for predicting no change", "least_change_taken_as_resolved": "0.65 eV"}, "hole barrier": {"bar": "missed, with an error in a change of substrate of 0.80 eV, against a bar of 0.40 and 1.71 for predicting no change", "least_change_taken_as_resolved": "0.8 eV"}}, "failed": {"a barrier's change between two metals on one substrate": "an error of 0.44 eV, against a bar of 0.40 and 0.38 for predicting no change", "work of separation": "an error in a change of 1.04 J/m², against a bar of 0.45 and 0.54 for predicting no change"}}, "known_limit": "Against measurements of liquid metals on crystals with a gap, this method's works of separation did worse than predicting no change. They are those of ideal, clean faces, and can be many times the measured ones, above all on diamond, SiC and nitrides. Where our DFT code holds a lanthanide's 4f shell in the core, it uses pslibrary's PAW files with an added f projector. That projector was set by agreement with VASP, so a repeat in VASP isn't wholly independent.", "warnings": ["The 4f electrons of Er are held in the core, as for a trivalent atom, by pslibrary's PAW files with an added f projector that was set by agreement with VASP.", "Nothing tests how far the two crystals would react in time, or whether this interface could be grown. Other faces, endings or oxygen contents can give very different values."], "caution": "Some of these results are doubtful; see the notes after them.", "substrate": {"formula": "GeS", "space_group": "Pnma", "lattice_lengths_A": [10.519, 3.602, 4.409], "face": "(100)", "cells_in_the_ending": 1, "outer_planes_before_relaxing": "GeS, GeS at 2.5 Å", "on_the_relaxed_bare_face": "each element's outermost atom lies at a depth of 0.0 Å for Ge and 0.3 Å for S", "hse06_gap_eV": 1.69, "r2scan_rvv10_gap_without_spin_orbit_coupling_eV": 1.3, "spin_orbit_coupling_included": true, "bare_ionisation_energy_eV": 5.16, "bare_electron_affinity_eV": 3.47}, "film": {"formula": "Er", "space_group": "P6_3/mmc", "lattice_lengths_A": [3.568, 3.568, 5.516], "face": "(10-10)", "cells_in_the_ending": 1, "outer_planes_before_relaxing": "Er, Er at 1.0 Å", "note": "The lattice lengths are the unstrained crystal's, and the bare levels the strained film's.", "bare_work_function_eV": 3.56}, "fit": "4 cells of Er(10-10) on 5 of GeS(100), with [1-210] along [010], in 79.4 Å² and 132 atoms; the film is strained by +0.9% and −0.1% in the plane and −0.3% along its normal", "values": {"electron_barrier_eV": 0.34, "hole_barrier_eV": 1.35, "work_of_separation_J_per_m2": 2.37, "shortest_distance_across_A": 2.66, "interface_dipole_eV": -0.25}, "standard_errors": {}, "definitions": {"electron_barrier_eV": "The substrate's conduction edge less the Fermi level.", "hole_barrier_eV": "The Fermi level less the substrate's valence edge.", "work_of_separation_J_per_m2": "The energy to part the interface into two relaxed slabs, with the film still strained.", "shortest_distance_across_A": "The shortest distance between an atom of the substrate and one of the film.", "interface_dipole_eV": "How far joining raises the film's levels against the substrate's, from where a common vacuum level puts them."}, "search": ["the learned potential PET-MAD, with D3's dispersion, relaxed 32 placings, and has a work of separation of 2.44 J/m² for this one", "GeS ends, before relaxing and in one cell of its face, in GeS, GeS at 2.5 Å", "Er ends, before relaxing and in one cell of its face, in Er, Er at 1.0 Å", "the potential has no spin, and was given Y in place of Er"], "other_endings": [], "bonding": "shortest distance across 2.66 Å (Er–S, the film's atom first); contacts within 1.17 times their covalent radii and 0.7 Å of both atoms' shortest: Er–S 17.6 per nm² at 2.66–3.03 Å, Er–Ge 20.1 per nm² at 2.74–3.38 Å", "structure": {"cell_A": [[3.602, 0.0, 0.0], [0.0, 22.047, 0.0], [0.0, 0.0, 50.4]], "symbols": "Ge S S Ge Ge S S Ge Ge S S Ge Ge S S Ge Ge S S Ge Ge S S Ge Ge S S Ge Ge S S Ge Ge S S Ge Ge S S Ge Ge S S Ge Ge S S Ge Ge S S Ge Ge S S Ge Ge S S Ge Ge S S Ge Ge S S Ge Ge S S Ge Ge S S Ge Ge S S Ge Ge S S Ge Ge S S Ge Ge S S Ge Ge S S Ge Ge S S Ge Er Er Er Er Er Er Er Er Er Er Er Er Er Er Er Er Er Er Er Er Er Er Er Er Er Er Er Er Er Er Er Er", "substrate_atoms": 100, "positions_from_the_learned_potential_A": [[2.7, 2.65, 6.82], [0.9, 4.25, 7.13], [2.7, 2.06, 9.16], [0.9, 0.46, 9.47], [2.7, 3.83, 12.19], [0.9, 2.24, 12.48], [2.7, 0.03, 14.55], [0.9, 1.63, 14.85], [2.7, 2.78, 17.45], [0.9, 4.38, 17.74], [2.7, 2.17, 19.81], [0.9, 0.58, 20.11], [2.7, 3.83, 22.71], [0.9, 2.24, 23.0], [2.7, 0.03, 25.07], [0.9, 1.63, 25.37], [2.69, 3.28, 27.61], [0.9, 4.66, 28.21], [2.64, 2.5, 31.29], [0.85, 0.79, 31.29], [2.7, 7.06, 6.82], [0.9, 8.66, 7.13], [2.7, 6.47, 9.16], [0.9, 4.87, 9.47], [2.7, 8.24, 12.19], [0.9, 6.64, 12.48], [2.7, 4.44, 14.55], [0.9, 6.03, 14.85], [2.7, 7.19, 17.45], [0.9, 8.79, 17.74], [2.7, 6.58, 19.81], [0.9, 4.99, 20.11], [2.7, 8.24, 22.71], [0.9, 6.64, 23.0], [2.7, 4.44, 25.07], [0.9, 6.03, 25.37], [2.69, 7.51, 27.46], [0.88, 8.83, 28.33], [2.63, 7.65, 31.36], [0.83, 6.06, 31.54], [2.7, 11.46, 6.82], [0.9, 13.07, 7.13], [2.7, 10.87, 9.16], [0.9, 9.28, 9.47], [2.7, 12.65, 12.19], [0.9, 11.05, 12.48], [2.7, 8.85, 14.55], [0.9, 10.44, 14.85], [2.7, 11.6, 17.45], [0.9, 13.2, 17.74], [2.7, 10.99, 19.81], [0.9, 9.4, 20.11], [2.7, 12.65, 22.71], [0.9, 11.05, 23.0], [2.7, 8.85, 25.07], [0.9, 10.44, 25.37], [0.81, 10.82, 29.59], [0.58, 12.5, 28.15], [2.61, 13.01, 31.6], [2.62, 10.73, 31.24], [2.7, 15.87, 6.82], [0.9, 17.47, 7.13], [2.7, 15.28, 9.16], [0.9, 13.69, 9.47], [2.7, 17.06, 12.19], [0.9, 15.46, 12.48], [2.7, 13.26, 14.55], [0.9, 14.85, 14.85], [2.7, 16.01, 17.45], [0.9, 17.61, 17.74], [2.7, 15.4, 19.81], [0.9, 13.81, 20.11], [2.7, 17.06, 22.71], [0.9, 15.46, 23.0], [2.7, 13.26, 25.07], [0.9, 14.85, 25.37], [2.83, 16.05, 27.64], [1.01, 17.43, 28.25], [2.6, 16.38, 31.43], [0.42, 14.37, 29.4], [2.7, 20.28, 6.82], [0.9, 21.88, 7.13], [2.7, 19.69, 9.16], [0.9, 18.09, 9.47], [2.7, 21.47, 12.19], [0.9, 19.87, 12.48], [2.7, 17.67, 14.55], [0.9, 19.26, 14.85], [2.7, 20.42, 17.45], [0.9, 22.02, 17.74], [2.7, 19.81, 19.81], [0.9, 18.22, 20.11], [2.7, 21.47, 22.71], [0.9, 19.87, 23.0], [2.7, 17.67, 25.07], [0.9, 19.26, 25.37], [2.65, 20.89, 28.77], [0.85, 0.49, 28.9], [2.64, 20.82, 31.2], [0.8, 17.9, 31.55], [0.82, 17.44, 43.58], [2.62, 20.19, 42.45], [2.63, 17.44, 40.48], [0.83, 20.19, 39.39], [0.82, 17.44, 37.3], [2.63, 20.22, 36.18], [2.61, 17.39, 34.15], [0.84, 20.19, 33.11], [0.82, 11.92, 43.58], [2.62, 14.68, 42.45], [2.63, 11.92, 40.48], [0.83, 14.68, 39.39], [0.82, 11.91, 37.24], [2.62, 14.67, 36.08], [2.64, 11.88, 34.09], [0.81, 14.71, 32.61], [0.82, 6.41, 43.58], [2.62, 9.16, 42.45], [2.63, 6.41, 40.48], [0.83, 9.17, 39.39], [0.83, 6.39, 37.28], [2.62, 9.13, 36.15], [2.63, 6.42, 34.13], [0.83, 9.05, 32.96], [0.82, 0.9, 43.58], [2.62, 3.65, 42.45], [2.63, 0.9, 40.48], [0.83, 3.66, 39.39], [0.83, 0.91, 37.19], [2.63, 3.63, 36.14], [2.64, 0.94, 33.92], [0.84, 3.72, 33.0]], "relaxed_positions_A": [[2.7, 2.65, 6.82], [0.9, 4.25, 7.13], [2.7, 2.06, 9.16], [0.9, 0.46, 9.47], [2.7, 3.83, 12.19], [0.9, 2.24, 12.48], [2.7, 0.03, 14.55], [0.9, 1.63, 14.85], [2.7, 2.78, 17.45], [0.9, 4.38, 17.74], [2.7, 2.17, 19.81], [0.9, 0.58, 20.11], [2.7, 3.83, 22.71], [0.9, 2.24, 23.0], [2.7, 0.03, 25.07], [0.9, 1.63, 25.37], [2.69, 3.33, 27.62], [0.89, 4.72, 28.21], [2.64, 2.5, 31.26], [0.85, 0.78, 31.34], [2.7, 7.06, 6.82], [0.9, 8.66, 7.13], [2.7, 6.47, 9.16], [0.9, 4.87, 9.47], [2.7, 8.24, 12.19], [0.9, 6.64, 12.48], [2.7, 4.44, 14.55], [0.9, 6.03, 14.85], [2.7, 7.19, 17.45], [0.9, 8.79, 17.74], [2.7, 6.58, 19.81], [0.9, 4.99, 20.11], [2.7, 8.24, 22.71], [0.9, 6.64, 23.0], [2.7, 4.44, 25.07], [0.9, 6.03, 25.37], [2.69, 7.54, 27.34], [0.88, 8.82, 28.24], [2.64, 7.76, 31.3], [0.84, 6.09, 31.55], [2.7, 11.46, 6.82], [0.9, 13.07, 7.13], [2.7, 10.87, 9.16], [0.9, 9.28, 9.47], [2.7, 12.65, 12.19], [0.9, 11.05, 12.48], [2.7, 8.85, 14.55], [0.9, 10.44, 14.85], [2.7, 11.6, 17.45], [0.9, 13.2, 17.74], [2.7, 10.99, 19.81], [0.9, 9.4, 20.11], [2.7, 12.65, 22.71], [0.9, 11.05, 23.0], [2.7, 8.85, 25.07], [0.9, 10.44, 25.37], [0.86, 10.8, 29.61], [0.52, 12.52, 28.21], [2.61, 13.07, 31.57], [2.66, 10.74, 31.26], [2.7, 15.87, 6.82], [0.9, 17.47, 7.13], [2.7, 15.28, 9.16], [0.9, 13.69, 9.47], [2.7, 17.06, 12.19], [0.9, 15.46, 12.48], [2.7, 13.26, 14.55], [0.9, 14.85, 14.85], [2.7, 16.01, 17.45], [0.9, 17.61, 17.74], [2.7, 15.4, 19.81], [0.9, 13.81, 20.11], [2.7, 17.06, 22.71], [0.9, 15.46, 23.0], [2.7, 13.26, 25.07], [0.9, 14.85, 25.37], [2.79, 15.88, 27.63], [1.0, 17.26, 28.25], [2.6, 16.37, 31.41], [0.25, 14.36, 29.53], [2.7, 20.28, 6.82], [0.9, 21.88, 7.13], [2.7, 19.69, 9.16], [0.9, 18.09, 9.47], [2.7, 21.47, 12.19], [0.9, 19.87, 12.48], [2.7, 17.67, 14.55], [0.9, 19.26, 14.85], [2.7, 20.42, 17.45], [0.9, 22.02, 17.74], [2.7, 19.81, 19.81], [0.9, 18.22, 20.11], [2.7, 21.47, 22.71], [0.9, 19.87, 23.0], [2.7, 17.67, 25.07], [0.9, 19.26, 25.37], [2.64, 20.91, 28.78], [0.84, 0.51, 28.94], [2.63, 20.77, 31.22], [0.79, 17.91, 31.53], [0.82, 17.43, 43.28], [2.63, 20.18, 42.15], [2.63, 17.43, 40.17], [0.83, 20.19, 39.09], [0.83, 17.42, 37.06], [2.63, 20.23, 36.03], [2.61, 17.39, 34.07], [0.83, 20.23, 33.11], [0.82, 11.92, 43.28], [2.63, 14.67, 42.15], [2.63, 11.92, 40.17], [0.83, 14.67, 39.09], [0.83, 11.92, 37.02], [2.62, 14.65, 35.96], [2.64, 11.88, 34.02], [0.81, 14.74, 32.66], [0.82, 6.41, 43.28], [2.63, 9.16, 42.15], [2.63, 6.41, 40.17], [0.83, 9.16, 39.09], [0.84, 6.39, 37.05], [2.64, 9.15, 36.03], [2.64, 6.46, 34.03], [0.85, 9.06, 32.91], [0.82, 0.9, 43.28], [2.63, 3.65, 42.15], [2.63, 0.9, 40.17], [0.83, 3.65, 39.09], [0.83, 0.9, 36.97], [2.64, 3.64, 36.01], [2.64, 0.99, 33.88], [0.84, 3.74, 32.96]], "largest_force_eV_per_A": 0.034}, "notes_on_the_results": {"warnings": ["The joined cell has rearranged, moving an atom of Ge in GeS by 2.6 Å, and another search could end elsewhere."]}, "run_times": ["structure search with the learned potential PET-MAD and D3 (132 atoms): 444 s on 16 vCPUs (AMD EPYC).", "r²SCAN+rVV10 potentials and edges of a bulk crystal in our DFT code (8 atoms): 6 s on 16 vCPUs (Intel Xeon).", "HSE06 band edges of a bulk crystal in our DFT code (8 atoms): 6 s on 16 vCPUs (AMD EPYC).", "r²SCAN+rVV10 relaxation of a slab in our DFT code, 3 runs (32 to 132 atoms): 86 to 1,033 s each on 16 vCPUs (AMD EPYC).", "r²SCAN+rVV10 single point of a slab in our DFT code (132 atoms): 192 s on 60 vCPUs (Intel Xeon).", "r²SCAN+rVV10 single point of a slab in our DFT code, 2 runs (32 to 100 atoms): 52 to 182 s each on 16 vCPUs (AMD EPYC, Intel Xeon)."]}